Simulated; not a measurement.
{"formula": "Ti6Sn2S", "space_group": "P-62m", "property": "orbital make-up of the electronic states", "method": {"name": "r²SCAN, with Löwdin's projections of the states", "program": "our DFT code", "known_error": "In our tests on 61 crystals, our DFT code and VASP agreed within 0.05 eV on a centre and 1 point on a share nine times in ten, but another choice of orbitals often changes a share by 10 to 60% of itself, and typically moves a centre by 0.1 eV, or by 0.3 for an early metal's d and 0.7 for a metal's p."}, "notes": ["Our DFT code projects the states on free atoms' orbitals, made orthogonal by Löwdin's method, and our own script averages over energy, so counts and shares are approximate.", "A shell's centre is the mean energy of the middle 80% of its filled states, over all its element's atoms, and its marks are the means around their 10% and 90% points. Its count includes its share of the bonds, so a formally empty shell has one too.", "Energies are from the Fermi level, and states are counted down to −17 eV. A shell may have gaps between its marks, so its centre is a mean and needn't be a level. Weight in a distant band can pull a mark far out, and the centre too.", "Densities of states are of both spins, and are converged to about 5%, except beside narrow peaks and in dips. Those at the Fermi level are averaged over about 0.1 eV, so beside a steep edge they take in its tail.", "The rest of the states lies in shells that aren't named, such as most elements' outer s, or in no orbital, as between the atoms. Most metals' empty p shells aren't projected on, so their neighbours' counts and shares take in part of that weight.", "These states are calculated without spin–orbit coupling, which would split Sn 5p."], "structure": {"cell": {"a": 7.236, "c": 3.411}, "sites": [["Ti", "3f", 0.2402, 0, 0], ["Ti", "3g", 0.6366, 0, 0.5], ["Sn", "2c", "1/3", "2/3", 0], ["S", "1b", 0, 0, 0.5]], "relaxed_in": "r²SCAN", "starting_structure": "a guess, made by putting other elements into another crystal's structure, and relaxing or resizing it with learned potentials"}, "values": {"filled_shells": {"Ti 3d": {"electrons_per_atom": 3.0, "centre_eV": -1.42, "lower_mark_eV": -4.9, "upper_mark_eV": -0.3}, "Sn 5s": {"electrons_per_atom": 1.4, "centre_eV": -8.14, "lower_mark_eV": -9.4, "upper_mark_eV": -5.2}, "Sn 5p": {"electrons_per_atom": 3.2, "centre_eV": -3.0, "lower_mark_eV": -5.0, "upper_mark_eV": -1.4}, "S 3p": {"electrons_per_atom": 4.4, "centre_eV": -6.48, "lower_mark_eV": -7.2, "upper_mark_eV": -5.0}}, "states_at_the_fermi_level_per_eV_per_atom": 0.76, "mean_states_per_eV_per_atom_in_ranges_from_the_fermi_level": {"−1.5 to 0 eV": 1.03, "−0.3 to 0 eV": 0.7, "0 to 0.3 eV": 0.73, "0 to 1.5 eV": 0.79}, "shares_at_the_fermi_level_percent": {"Ti 3d": 90, "Sn 5p": 4, "the rest": 5}, "states_at_the_fermi_level_per_eV_per_atom_of_its_element": {"Ti 3d": 1.02, "Sn 5s": 0.007, "Sn 5p": 0.13, "S 3p": 0.027}}, "ground_state": {"method": "r²SCAN", "program": "our DFT code", "energy_above_hull_meV_per_atom": 3, "magnetic_order": "none"}, "notes_on_the_results": {"notes": ["Within 1.5 eV of the Fermi level the density of states, per eV and atom and averaged over about 0.1 eV, is highest (1.82) at −0.95 eV. It stays above half of that from −1.33 to −0.68 eV. Within 1.5 eV of the Fermi level it is lowest (0.51) at +1.10 eV."]}, "run_times": {"this_property": ["Our DFT code, r²SCAN single point with density of states (9 atoms, 360 k-points, 2,299-point k-mesh for the density of states): 23 s on 16 vCPUs (AMD EPYC)."]}}